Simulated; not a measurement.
{"formula": "K2LiPO4", "space_group": "C2/m", "property": "effective masses", "method": {"name": "r²SCAN without spin–orbit coupling or phonons, as the bare bands' conductivity masses, averaged over each edge's carriers at 300 K", "program": "The DFT code and BoltzTraP2 26.3.1", "known_error": "We have no test on bands as narrow as its holes', whose masses depend strongly on the functional, and whose real carriers often hop as small polarons, while in our tests the electrons' masses of 12 semiconductors were 8% off HSE06's."}, "notes": ["A carrier's mass is the harmonic mean over directions.", "The distance to the next band is the least at one k-point, among the states within 0.1 eV of the edge.", "A density-of-states mass gives the effective density of states at 300 K, and can lie under the conductivity mass where a band isn't parabolic.", "The remaining notes are on the crystal's structure and ground state.", "The gap in r²SCAN is typically 20 to 30% too narrow, by our tests."], "structure": {"cell": {"a": 8.097, "b": 7.445, "c": 7.279, "beta": 90.08}, "sites": [["K", "4g", 0, 0.2189, 0], ["K", "4i", 0.2985, 0, 0.3152], ["Li", "4h", 0, 0.1847, 0.5], ["P", "4i", 0.285, 0, 0.7381], ["O", "4i", 0.1085, 0, 0.6546], ["O", "4i", 0.2744, 0, 0.9499], ["O", "8j", 0.1216, 0.3307, 0.3282]], "relaxed_in": "r²SCAN", "starting_structure": "a guess, made by putting other elements into another crystal's structure, and relaxing or resizing it with learned potentials"}, "values": {"electron_mass_mₑ": 0.53, "electron_masses_by_direction_mₑ": {"at 15° from [101]": 0.59, "across that direction": 0.51}, "electron_density_of_states_mass_mₑ": 0.53, "effective_density_of_conduction_states_at_300_K_per_cm3": 9.6e+18, "conduction_bottom_at": "Γ", "distance_to_the_next_conduction_band_eV": 1.79, "hole_mass_mₑ": 18, "hole_masses_by_direction_mₑ": {"at 19° from c": 10, "along b": 28, "at 19° from the normal to the bc plane": 32}, "hole_density_of_states_mass_mₑ": 11, "effective_density_of_valence_states_at_300_K_per_cm3": 8.9e+20, "valence_top_at": "Γ", "distance_to_the_next_valence_band_eV": 0.06}, "ground_state": {"method": "r²SCAN", "program": "dft", "energy_above_hull_meV_per_atom": 0, "magnetic_order": "none"}, "run_times": {"this_property": ["r²SCAN single point with band energies, 5 runs (16 atoms, 45 k-points): from 9 s (bands at 78 k-points) to 16 s (bands at 200 k-points) on 16 vCPUs, summing to 62 s.", "BoltzTraP2, band interpolation and Boltzmann transport (16 atoms, 7 bands, 408 irreducible k-points): 5 s on 4 vCPUs (Intel Xeon).", "Together these used 17 vCPU-minutes."]}}